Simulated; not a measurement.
{"material": "amorphous Si₃₈Al₃₄Y₂₈ oxynitride with 31% N", "family": "silicate, aluminate and oxynitride glasses", "design": {"Al": 34, "Mg": 0, "Sr": 0, "La": 0, "Y": 28, "Sc": 0, "Ta": 0, "Ti": 0, "nitrogen": 31}, "nominal_atomic_percent": {"Si": 15.43, "Al": 13.8, "Y": 11.37, "O": 40.99, "N": 18.41}, "method": "One small cell of this glass, which a learned potential quenched from the melt. r²SCAN in the DFT code relaxed the atoms without spin, in a cell whose volume the potential had set, and HSE06 was run on the result. A gap lies between a cell's highest filled and lowest empty levels at Γ, so tail and defect states count. The formation energy is from the elements' crystals and O₂ and N₂ molecules, with no correction. The quench is many orders of magnitude faster than any real melt's, and the glass has no hydrogen or pores, so a deposited film may be denser or lighter. This composition may crystallise, unmix or lose nitrogen when it is really melted.", "check_against_measurements": "None of these values has been checked against measurements.", "atoms_in_the_cell": {"Al": 11, "N": 15, "O": 32, "Si": 13, "Y": 8}, "shows_crystalline_order": false, "formation_energy_ev_per_atom": -2.569, "r2scan_gap_ev": 3.133, "hse06_gap_ev": 4.021, "relaxation": {"converged": true, "steps": 9, "energy_change_ev": -0.122, "largest_force_left_ev_per_angstrom": 0.07}, "structure_from_the_learned_potential": {"cubic_cell_side_angstrom": 9.958, "positions_angstrom": {"Al": [[5.57, 2.622, 9.542], [1.209, 0.446, 9.179], [6.099, 7.353, 4.573], [3.904, 5.672, 8.955], [2.911, 0.505, 4.815], [5.516, 0.731, 6.773], [7.724, 2.875, 3.651], [0.09, 7.926, 3.562], [5.339, 7.35, 0.516], [2.131, 9.567, 1.952], [9.127, 7.87, 6.645]], "N": [[3.287, 0.76, 2.889], [8.468, 1.24, 4.096], [2.838, 8.691, 5.559], [2.034, 7.696, 3.069], [7.378, 2.701, 9.248], [2.587, 3.584, 1.679], [9.044, 8.636, 5.002], [5.255, 9.047, 7.597], [4.264, 1.418, 5.633], [7.383, 0.673, 6.486], [0.368, 9.947, 2.482], [4.918, 9.148, 0.48], [2.674, 9.614, 8.299], [5.667, 6.567, 8.819], [9.91, 1.668, 8.457]], "O": [[2.206, 4.746, 9.106], [8.31, 3.958, 4.981], [9.077, 7.83, 2.004], [7.34, 3.923, 2.297], [2.255, 1.066, 0.59], [0.174, 2.855, 3.126], [7.839, 8.101, 7.894], [1.165, 3.74, 5.936], [7.295, 6.178, 3.999], [6.496, 9.099, 4.229], [4.501, 7.01, 3.947], [5.707, 3.654, 6.179], [5.999, 2.383, 3.795], [4.995, 1.278, 8.558], [6.33, 6.382, 1.575], [7.686, 0.091, 1.236], [3.983, 3.851, 4.105], [0.803, 7.832, 7.296], [9.744, 9.417, 9.817], [2.259, 6.064, 5.178], [1.183, 1.128, 4.838], [1.163, 5.785, 1.316], [3.026, 6.812, 7.796], [2.005, 8.344, 0.664], [4.907, 4.166, 9.105], [3.715, 6.341, 0.892], [8.959, 6.124, 6.282], [9.904, 3.836, 0.357], [9.766, 5.942, 3.747], [9.062, 4.146, 7.849], [6.237, 6.842, 6.255], [4.818, 2.246, 1.197]], "Si": [[2.985, 7.356, 4.507], [7.838, 9.872, 5.002], [0.129, 1.287, 3.549], [2.264, 7.008, 1.481], [9.055, 3.035, 9.082], [9.149, 9.356, 1.38], [8.564, 5.562, 4.812], [1.532, 4.319, 0.579], [6.196, 7.679, 7.664], [4.93, 2.838, 5.015], [2.43, 8.297, 7.221], [4.323, 9.663, 8.902], [3.166, 1.991, 1.638]], "Y": [[5.167, 4.538, 2.293], [6.748, 4.69, 7.662], [7.869, 0.362, 8.773], [8.415, 5.704, 1.789], [5.713, 0.354, 2.36], [1.181, 5.464, 7.159], [9.564, 2.34, 6.258], [1.762, 4.243, 3.941]]}}, "structure_relaxed_by_dft": {"cubic_cell_side_angstrom": 9.958, "positions_angstrom": {"Al": [[5.55, 2.641, 9.528], [1.202, 0.446, 9.174], [6.089, 7.347, 4.601], [3.9, 5.681, 8.949], [2.929, 0.513, 4.821], [5.523, 0.689, 6.755], [7.862, 2.889, 3.608], [0.083, 7.97, 3.547], [5.333, 7.325, 0.539], [2.135, 9.562, 1.942], [9.129, 7.855, 6.655]], "N": [[3.29, 0.753, 2.885], [8.458, 1.217, 4.121], [2.822, 8.696, 5.563], [2.037, 7.708, 3.06], [7.368, 2.748, 9.245], [2.548, 3.554, 1.684], [9.051, 8.626, 5.017], [5.237, 9.025, 7.593], [4.323, 1.401, 5.589], [7.385, 0.652, 6.504], [0.372, 9.928, 2.506], [4.903, 9.128, 0.509], [2.673, 9.618, 8.305], [5.676, 6.574, 8.839], [9.881, 1.67, 8.464]], "O": [[2.209, 4.738, 9.092], [8.324, 3.96, 4.992], [9.048, 7.844, 2.0], [7.448, 3.927, 2.247], [2.216, 1.059, 0.606], [0.071, 2.853, 3.152], [7.842, 8.09, 7.898], [1.165, 3.735, 5.914], [7.258, 6.147, 4.014], [6.489, 9.092, 4.234], [4.487, 7.022, 3.972], [5.708, 3.655, 6.197], [6.051, 2.539, 3.762], [5.032, 1.256, 8.575], [6.331, 6.339, 1.585], [7.68, 0.101, 1.263], [3.968, 3.848, 4.139], [0.805, 7.841, 7.309], [9.721, 9.445, 9.824], [2.236, 6.059, 5.167], [1.201, 1.155, 4.825], [1.166, 5.788, 1.305], [3.036, 6.809, 7.77], [1.961, 8.347, 0.653], [4.878, 4.164, 9.058], [3.699, 6.372, 0.86], [8.995, 6.119, 6.252], [9.906, 3.844, 0.342], [9.746, 5.93, 3.711], [9.075, 4.163, 7.85], [6.248, 6.837, 6.275], [4.805, 2.231, 1.194]], "Si": [[2.96, 7.362, 4.512], [7.836, 9.851, 5.025], [0.115, 1.27, 3.566], [2.259, 7.022, 1.467], [9.051, 3.052, 9.073], [9.143, 9.37, 1.388], [8.559, 5.558, 4.796], [1.539, 4.32, 0.568], [6.198, 7.678, 7.673], [4.956, 2.85, 5.017], [2.433, 8.301, 7.226], [4.329, 9.655, 8.913], [3.153, 1.978, 1.631]], "Y": [[5.29, 4.473, 2.413], [6.739, 4.698, 7.667], [7.848, 0.388, 8.776], [8.435, 5.718, 1.728], [5.69, 0.338, 2.371], [1.182, 5.455, 7.141], [9.555, 2.337, 6.252], [1.748, 4.238, 3.932]]}}, "run_times": ["a learned potential's quench at 7 K/ps in LAMMPS, 4 melts to a run, 4 runs (399 atoms): 2,455 to 4,238 s each on 4 vCPUs (AMD EPYC).", "a learned potential's quench of 6 small cells in LAMMPS (79 atoms): 306 s on 4 vCPUs (AMD EPYC).", "r²SCAN relaxation, 6 runs (79 to 81 atoms): 22 to 83 s each on 16 vCPUs (Intel Xeon).", "r²SCAN single point, 6 runs (79 to 81 atoms): 6 to 13 s each on 16 vCPUs (Intel Xeon).", "HSE06 single point, 6 runs (79 to 81 atoms): 18 to 31 s each on 16 vCPUs (Intel Xeon)."]}